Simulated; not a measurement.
{"property": "how strain changes a point defect's energies", "host": "4H-SiC", "formula": "SiC", "defect": "P on a site of C paired with a vacancy of C", "symbol": "P_C–v_C", "method": "Plane-wave PAW DFT, in a supercell of 400 sites with one k-point at Γ, Gaussian smearing of 0.01 eV and no symmetry, at 0 K and without vibrations, dispersion or spin–orbit coupling. Each charge starts from its own lowest site, structure and spin, which a search of many sites, rebonded shapes and random moves had found in r²SCAN and HSE06, without strain and with an older build. HSE06 relaxed the atoms to 0.005 eV/Å without strain, and to 0.01 at each strain of the series. DD-r²SCAN and r²SCAN each moved the atoms again, without strain. Each method has its own lattice and elastic constants, and its cutoff's middle is 390 eV in HSE06, 450 eV in DD-r²SCAN and 450 eV in r²SCAN. DD-r²SCAN is a dielectric-dependent global hybrid on r²SCAN, whose 15.1% of exact exchange is the inverse of r²SCAN's optical permittivity. G₀W₀ gives only the slope of the host's gap, on r²SCAN's orbitals and lattice and among 6×6×2 k-points. Each relaxed cell was searched for lower electronic states, with an open shell's net spin held. A strained one starts from the unstrained structure and magnetic order, so another form may come lower under strain. Dipoles come from the stress less the perfect supercell's, averaged over the defect's own symmetry. Charged formation energies have Kumagai and Oba's correction, with r²SCAN's static permittivity and its slope in the strain. Their dipoles take the band edge's own slope, in place of the program's estimated offset.", "known_error": "Against measurements, and as a share of their mean size, HSE06 missed the volumes of 12 dopants in Si, Ge, GaAs and diamond by 20% on average, the pressure shifts of 16 levels in Si, Ge, GaAs and InP by 19%, and the traceless dipoles of 6 defects in Si and diamond by 26%, with every clear sign right. Most of those levels' shifts are largely the band's own. No other host was checked, and so no oxide or nitride.", "definitions": "Strain and stress are positive in tension. The conventional cell's a lies along x and its b in the plane of x and y, and tensors are listed as xx, yy, zz, yz, xz and xy. The elastic dipole is minus the formation energy's slope in the strain, with the atoms' chemical potentials fixed. The relaxation volume is that energy's slope in the pressure, where 1 Å³ is 6.24 meV/GPa. It's the crystal's change of volume at a fixed number of sites. An atom's listed neighbours are only its nearest, and may leave out bonds that are over about a tenth longer. So these volumes and the series leave out the new site that a vacancy's atom may take elsewhere, which its formation volume and enthalpy would include. A charged defect's values depend on where its electrons go, and have the Fermi level tied to the valence band's top unless they name the conduction band. Where a strain splits either edge, dipoles and slopes take its mean, while the series takes the highest valence state and the lowest conduction one. Under biaxial strain the crystal is a film on the named plane with a free face, and under uniaxial stress a bar along the named direction with free sides, both by linear elasticity. Slopes are for the printed orientation under each equivalent plane or direction. The series takes at each sign the one that lowers the energy most, as if the defect could turn. Each charge is oriented and turned by itself, so the difference of two charges' printed slopes needn't be a level's. The values hold only for the printed form and its copies under the host's symmetry. Any form on an unlike site or along an unlike bond (basal instead of along c, or the reverse) wasn't strained, though it can lie close in energy and have slopes of the other sign.", "notes": ["By the search it can also take the charge +3, at which it wasn't strained."], "host_crystal": {"space_group": "P6_3mc", "a_b_c_Å": {"HSE06": [3.073, 3.073, 10.056], "DD-r²SCAN": [3.069, 3.069, 10.048], "r²SCAN": [3.078, 3.078, 10.077]}, "volume_per_atom_Å3": {"HSE06": 10.28, "DD-r²SCAN": 10.25, "r²SCAN": 10.33}, "bulk_modulus_GPa": {"HSE06": 233, "DD-r²SCAN": 235, "r²SCAN": 227}, "elastic_constants_in_HSE06_GPa": {"C11": 528, "C12": 115, "C13": 58, "C33": 577, "C44": 171, "C66": 207}, "band_gap_eV": {"HSE06": 3.15, "DD-r²SCAN": 3.51, "r²SCAN": 2.61}, "gap_under_pressure_meV_per_GPa": {"HSE06": 2.4, "DD-r²SCAN": 3.0, "r²SCAN": 2.2, "G₀W₀": 4.4}, "dipole_to_add_per_unit_charge_for_the_conduction_band_in_HSE06_eV": [-2.6, -2.6, 6.7, 0.0, 0.0, 0.0]}, "states": [{"charge": 2, "net_spin_μB": 1, "structure_in_HSE06": {"point_group_within_0.04_Å": "1", "in_words": "One P has 4 Si at 2.15 to 2.20 Å, and lies 0.17 Å from a site of C, which in the perfect crystal has 4 neighbours at a mean 1.88 Å. A site of C, which in the perfect crystal has 4 neighbours at a mean 1.88 Å, is empty, with 1 Si at 1.72 Å and 3 Si at 1.93 to 2.04 Å from its middle. The host's other largest moves are Si by 0.47 Å. The largest moments, in μB, are 0.18 on Si, 0.15 on Si and 0.12 on Si.", "nearest_atoms_Å": ["P -0.71 1.26 -0.01", "Si 1.08 0.24 0.77", "Si 2.32 -2.07 0.72", "Si -0.93 -2.21 0.62", "Si 0.65 -1.30 -2.03", "Si -2.55 0.40 0.71", "Si -0.82 1.40 -2.16", "Si -0.80 3.35 0.71"]}, "Bader_charges_and_volumes_in_HSE06": "P -2.06 e and 21.8 Å³; the perfect host's C -2.87 e and 16.3 Å³; the perfect host's Si +2.87 e and 4.3 Å³", "elastic_dipole_eV": {"HSE06": [20.4, 9.8, 12.7, 0.6, 3.6, 6.2], "DD-r²SCAN": [20.9, 10.2, 13.4, 0.6, 3.7, 6.3], "r²SCAN": [20.6, 10.3, 13.5, 0.5, 3.4, 6.0]}, "relaxation_volume_Å3": {"HSE06": 9.8, "DD-r²SCAN": 10.1, "r²SCAN": 10.5}, "relaxation_volume_with_the_Fermi_level_at_the_conduction_band_Å3": {"HSE06": 10.6, "DD-r²SCAN": 11.1, "r²SCAN": 11.2}, "slopes_of_the_formation_energy": {"meV_per_%_of_biaxial_strain": {"(0 0 1)": {"HSE06": -277, "DD-r²SCAN": -287, "r²SCAN": -286}}, "meV_per_%_of_strain_under_uniaxial_stress": {"[1 0 0]": {"HSE06": -174, "DD-r²SCAN": -179, "r²SCAN": -176}, "[1 1 0]": {"HSE06": -142, "DD-r²SCAN": -148, "r²SCAN": -146}, "[0 1 0]": {"HSE06": -12, "DD-r²SCAN": -16, "r²SCAN": -21}}}}, {"charge": 1, "net_spin_μB": 0, "structure_in_HSE06": {"point_group_within_0.1_Å": "m", "in_words": "One P has 4 Si at 2.15 to 2.25 Å, and lies 0.22 Å from a site of C, which in the perfect crystal has 4 neighbours at a mean 1.88 Å. A site of C, which in the perfect crystal has 4 neighbours at a mean 1.88 Å, is empty, with 4 Si at 1.72 to 1.93 Å from its middle. The host's other largest moves are Si by 0.56 Å.", "nearest_atoms_Å": ["P -0.73 -0.42 1.16", "Si -0.76 -0.44 -1.09", "Si 0.89 2.13 -0.44", "Si 2.29 -0.29 -0.44", "Si 0.54 0.31 -3.08", "Si 0.95 0.55 2.10", "Si -0.79 -2.43 2.02", "Si -2.50 0.53 2.02"]}, "Bader_charges_and_volumes_in_HSE06": "P -2.04 e and 21.8 Å³", "elastic_dipole_eV": {"HSE06": [17.4, 8.4, 13.1, 6.0, 10.3, 7.8], "DD-r²SCAN": [18.1, 9.1, 13.7, 6.1, 10.6, 7.8], "r²SCAN": [17.7, 9.5, 13.6, 5.9, 10.2, 7.1]}, "relaxation_volume_Å3": {"HSE06": 8.9, "DD-r²SCAN": 9.3, "r²SCAN": 9.6}, "relaxation_volume_with_the_Fermi_level_at_the_conduction_band_Å3": {"HSE06": 9.3, "DD-r²SCAN": 9.8, "r²SCAN": 10.0}, "slopes_of_the_formation_energy": {"meV_per_%_of_biaxial_strain": {"(0 0 1)": {"HSE06": -232, "DD-r²SCAN": -247, "r²SCAN": -248}}, "meV_per_%_of_strain_under_uniaxial_stress": {"[1 0 0], [1 1 0]": {"HSE06": -146, "DD-r²SCAN": -152, "r²SCAN": -148}, "[0 1 0]": {"HSE06": 16, "DD-r²SCAN": 9, "r²SCAN": 0}}}}, {"charge": -1, "net_spin_μB": 0, "structure_in_HSE06": {"point_group_within_0.1_Å": "1", "in_words": "One P has 4 Si at 2.14 to 2.27 Å, and lies 0.19 Å from a site of C, which in the perfect crystal has 4 neighbours at a mean 1.88 Å. One Si lies between the sites, with 2 C at 2.17 to 2.23 Å, 1 P at 2.27 Å and 3 Si at 2.29 to 2.49 Å. A site of Si, which in the perfect crystal has 4 neighbours at a mean 1.88 Å, is empty, with 1 P at 1.70 Å and 2 C at 1.88 to 1.89 Å from its middle. A site of C, which in the perfect crystal has 4 neighbours at a mean 1.88 Å, is empty, with 3 Si at 1.88 to 1.96 Å from its middle.", "nearest_atoms_Å": ["Si -0.56 -0.22 0.19", "P 1.60 0.34 -0.26", "Si -1.18 2.12 0.43", "C 0.17 -2.26 -0.32", "C 0.15 -0.46 2.23", "Si -1.19 0.30 -2.17", "Si -2.80 -0.64 0.45", "Si 1.79 2.36 0.41", "Si 1.79 0.37 -2.41", "Si 3.44 -0.59 0.41"]}, "elastic_dipole_eV": {"HSE06": [3.7, 14.0, 26.5, 5.7, -8.0, 9.3], "DD-r²SCAN": [4.3, 15.3, 27.8, 5.9, -8.1, 9.4], "r²SCAN": [4.0, 14.8, 27.2, 5.7, -7.8, 9.1]}, "relaxation_volume_Å3": {"HSE06": 10.2, "DD-r²SCAN": 10.8, "r²SCAN": 10.9}, "relaxation_volume_with_the_Fermi_level_at_the_conduction_band_Å3": {"HSE06": 9.8, "DD-r²SCAN": 10.3, "r²SCAN": 10.5}, "slopes_of_the_formation_energy": {"meV_per_%_of_biaxial_strain": {"(0 0 1)": {"HSE06": -124, "DD-r²SCAN": -145, "r²SCAN": -140}}, "meV_per_%_of_strain_under_uniaxial_stress": {"[1 0 0]": {"HSE06": 13, "DD-r²SCAN": 8, "r²SCAN": 9}, "[1 1 0]": {"HSE06": -178, "DD-r²SCAN": -188, "r²SCAN": -184}, "[0 1 0]": {"HSE06": 18, "DD-r²SCAN": 7, "r²SCAN": 6}}}}], "levels": [{"transition": "(+2/+1)", "notes": ["These charges' lowest forms are different centres, on unlike sites, along unlike axes or with their parts exchanged. So this level and its shifts hold only if the defect can move from one to the other."], "above_the_valence_band_eV": {"HSE06": 0.99, "DD-r²SCAN": 1.2, "r²SCAN": 0.71}, "growth_of_its_distance_from_the_valence_band_meV_per_GPa": {"HSE06": -6, "DD-r²SCAN": -5, "r²SCAN": -5}, "growth_of_its_distance_from_the_conduction_band_meV_per_GPa": {"HSE06": 8, "DD-r²SCAN": 8, "r²SCAN": 8}}, {"transition": "(+1/-1)", "notes": ["These charges' lowest forms are different centres, on unlike sites, along unlike axes or with their parts exchanged. So this level and its shifts hold only if the defect can move from one to the other."], "above_the_valence_band_eV": {"HSE06": 2.29, "DD-r²SCAN": 2.41, "r²SCAN": 1.86}, "growth_of_its_distance_from_the_valence_band_meV_per_GPa": {"HSE06": 4, "DD-r²SCAN": 5, "r²SCAN": 4}, "growth_of_its_distance_from_the_conduction_band_meV_per_GPa": {"HSE06": -2, "DD-r²SCAN": -2, "r²SCAN": -2}}], "agreement_of_the_methods": "Each of the defect's volumes and slopes has 3 methods. Of the 20 that aren't close to zero, they differ on the sign of 1 (the uniaxial slope for the charge +1 on [0 1 0]), and their range is a median 7% of the largest size. They agree on the order of the charges' volumes.", "series_in_HSE06": {"hydrostatic_pressure": {"volume_change_%": [-1.5, 0.0, 1.5], "pressure_GPa": [3.6, 0.0, -3.38], "band_gap_eV": [3.154, 3.146, 3.137], "charge_+2": {"change_in_formation_energy_meV": [212, 0, -217], "the_same_at_the_conduction_band_meV": [228, 0, -235], "mean_distance_from_P_to_its_4_nearest_Si_Å": [2.171, 2.18, 2.19], "mean_distance_from_an_empty_site_of_C_to_its_neighbours_Å": [1.902, 1.922, 1.943]}, "charge_+1": {"change_in_formation_energy_meV": [193, 0, -197], "the_same_at_the_conduction_band_meV": [201, 0, -206], "mean_distance_from_P_to_its_4_nearest_Si_Å": [2.183, 2.193, 2.203], "mean_distance_from_an_empty_site_of_C_to_its_neighbours_Å": [1.826, 1.843, 1.859]}, "charge_-1": {"change_in_formation_energy_meV": [220, 0, -224], "mean_distance_from_P_to_its_4_nearest_Si_Å": [2.175, 2.186, 2.197], "mean_distance_from_an_empty_site_of_C_to_its_neighbours_less_any_that_has_left_its_site_Å": [1.896, 1.912, 1.929]}, "(+2/+1)_between_different_centres_above_the_valence_band_eV": [0.971, 0.99, 1.01], "(+1/-1)_between_different_centres_above_the_valence_band_eV": [2.307, 2.294, 2.28]}, "biaxial_strain_on_(0 0 1)": {"strain_%": [-2.0, -1.0, 0.0, 1.0, 2.0], "stress_GPa": [-13.71, -6.58, 0.0, 6.06, 11.62], "volume_change_per_unit_strain": 1.8, "band_gap_eV": [2.986, 3.073, 3.146, 3.145, 3.042], "rise_of_the_valence_top_beyond_its_mean_slope_meV": [14, 3, 0, 62, 158], "charge_+2": {"change_in_formation_energy_meV": [522, 272, 0, -169, -293], "the_same_at_the_conduction_band_meV": [202, 126, 0, -171, -501], "mean_distance_from_P_to_its_4_nearest_Si_Å": [2.156, 2.169, 2.18, 2.192, 2.203], "mean_distance_from_an_empty_site_of_C_to_its_neighbours_Å": [1.882, 1.902, 1.922, 1.943, 1.965]}, "charge_+1": {"change_in_formation_energy_meV": [397, 216, 0, -189, -379], "the_same_at_the_conduction_band_meV": [237, 143, 0, -190, -483], "mean_distance_from_P_to_its_4_nearest_Si_Å": [2.173, 2.183, 2.193, 2.203, 2.214], "mean_distance_from_an_empty_site_of_C_to_its_neighbours_Å": [1.798, 1.82, 1.843, 1.866, 1.89]}, "charge_-1": {"change_in_formation_energy_meV": [186, 108, 0, -198, -460], "mean_distance_from_P_to_its_4_nearest_Si_Å": [2.158, 2.171, 2.186, 2.201, 2.217], "mean_distance_from_an_empty_site_of_C_to_its_neighbours_less_any_that_has_left_its_site_Å": [1.879, 1.895, 1.912, 1.931, 1.953]}, "(+2/+1)_between_different_centres_above_the_valence_band_eV": [0.865, 0.935, 0.99, 0.97, 0.904], "(+1/-1)_between_different_centres_above_the_valence_band_eV": [2.188, 2.24, 2.294, 2.289, 2.253]}, "uniaxial_stress_along_[1 0 0]_unless_another_is_named": {"strain_%": [-1.0, 0.0, 1.0], "stress_GPa": [-5.12, 0.0, 4.87], "volume_change_per_unit_strain": 0.71, "band_gap_eV": [3.04, 3.146, 3.068], "rise_of_the_valence_top_beyond_its_mean_slope_meV": [55, 0, 50], "charge_+2": {"direction": ["[0 1 0]", null, "[1 0 0]"], "change_in_formation_energy_meV": [116, 0, -85], "the_same_at_the_conduction_band_meV": [-96, 0, -241], "mean_distance_from_P_to_its_4_nearest_Si_Å": [2.177, 2.18, 2.186], "mean_distance_from_an_empty_site_of_C_to_its_neighbours_Å": [1.919, 1.922, 1.933]}, "charge_+1": {"direction": ["[0 1 0]", null, "[1 0 0]"], "change_in_formation_energy_meV": [26, 0, -104], "the_same_at_the_conduction_band_meV": [-79, 0, -182], "mean_distance_from_P_to_its_4_nearest_Si_Å": [2.189, 2.193, 2.197], "mean_distance_from_an_empty_site_of_C_to_its_neighbours_Å": [1.833, 1.843, 1.851]}, "charge_-1": {"direction": ["[0 1 0]", null, "[1 1 0]"], "change_in_formation_energy_meV": [-85, 0, -230], "mean_distance_from_P_to_its_4_nearest_Si_Å": [2.181, 2.186, 2.191], "mean_distance_from_an_empty_site_of_C_to_its_neighbours_less_any_that_has_left_its_site_Å": [1.907, 1.912, 1.922]}, "(+2/+1)_between_different_centres_above_the_valence_band_eV": [0.9, 0.99, 0.971], "(+1/-1)_between_different_centres_above_the_valence_band_eV": [2.238, 2.294, 2.231]}}, "run_times": ["HSE06 relaxation and search for lower states of the perfect supercell, in the DFT code (400 atoms): 36 s on one H200.", "HSE06 relaxation and search for lower states, in the DFT code, 3 runs (399 atoms): 32 to 35 s each on one H200.", "HSE06 relaxations and searches for lower states under strain of the perfect supercell, in the DFT code, 4 runs (400 atoms): 63 to 113 s each on one H200.", "HSE06 relaxations and searches for lower states under strain, in the DFT code, 3 runs (399 atoms): 174 to 203 s each on one H200.", "HSE06 relaxations and searches for lower states under strain of the perfect supercell, in the DFT code (400 atoms): 61 s on one H100.", "DD-r²SCAN relaxation and search for lower states of the perfect supercell, in the DFT code (400 atoms): 45 s on one H100.", "DD-r²SCAN relaxation and search for lower states, in the DFT code, 3 runs (399 atoms): 44 to 52 s each on one H200.", "r²SCAN relaxation and search for lower states of the perfect supercell, in the DFT code (400 atoms): 122 s on 16 vCPUs (AMD EPYC).", "r²SCAN relaxation and search for lower states, in the DFT code, 3 runs (399 atoms): 169 to 257 s each on 16 vCPUs (AMD EPYC)."]}